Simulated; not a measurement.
{"material": "R-3m Bi₂Se₃(0001) on I4₁/amd ThCl₄(100)", "family": "junctions of semiconductors and insulators", "design": {"substrate": "ThCl4", "film": "Bi2Se3", "fit": 1}, "method": "One abrupt interface between two stoichiometric slabs in vacuum, at 0 K, with the film strained to the substrate. Indices are on the axes of each space group's standard setting. Each crystal was relaxed beforehand in r²SCAN+rVV10 in VASP. The learned potential PET-MAD ranked its faces and endings, and with D3 chose the arrangement, and but for magnetic metals and some other magnets set the film's thinning and inner displacements and each slab's far face, which DFT holds as they are. r²SCAN+rVV10 in our DFT code (PAW, 480 eV, dipole correction) relaxed up to 6 Å on each side of the interface, and the same atoms of each slab alone, for up to three pairs of endings. The values are those of the pair with the highest work of separation less the cost of its two cuts, which is the potential's less what the bare slabs gain in DFT. Band edges are those of the unstrained bulk crystals in HSE06, plus any spin–orbit shift, lined up by the atoms' potentials in each slab's middle, and followed to the interface along any field there. The spin–orbit shifts of ThCl₄ and Bi₂Se₃ are HSE06's own, on that build. They're how far the whole zone's edges move, against the mean potential, when the coupling is turned on.", "check_against_measurements": {"summary": "The valence offsets were compared with published measurements on 103 pairs, whatever face was measured, and the conduction offsets on 40, many of them derived from measured gaps. They were 0.91 and 0.93 eV off (root mean square). Half of the valence offsets were within 0.38 eV, but 19 missed by over 1 eV, and the worst by 3.9 eV. Sorted afterwards, those with a face that is said to be made neutral by a partly filled plane, or with a warning of a field, did no better than predicting no change, and those with a gap of over 6 eV were about 1.2 eV off. The work and the dipole are unchecked. About a fifth of the library was added after this comparison: most of its magnets, ordered alloys and semimetals, every crystal of over 24 atoms, and those with Pr, Nd or a noble gas.", "properties": {"valence offset": {"bar": "missed, with a mean error in a change of 0.92 eV, against a bar of 0.35 and 1.76 for predicting no change", "least_change_taken_as_resolved": "0.95 eV"}, "conduction offset": {"bar": "missed, with a mean error in a change of 0.70 eV, against a bar of 0.35 and 1.42 for predicting no change", "least_change_taken_as_resolved": "0.95 eV"}}}, "known_limit": "Our DFT code often warns that a k-mesh, which is shifted off Γ, lacks the crystal's symmetry. For 107 bulk crystals with that warning, the HSE06 gaps were within 0.1 eV of VASP's. Its effect on the slabs is untested.", "warnings": ["Nothing tests how far the two crystals would react in time, or whether this interface could be grown. Other faces, endings or oxygen contents can give very different values."], "caution": "Some of these results are doubtful; see the notes after them.", "substrate": {"formula": "ThCl4", "space_group": "I4_1/amd", "lattice_lengths_A": [8.504, 8.504, 7.486], "face": "(100)", "cells_in_the_ending": 1, "outer_planes_before_relaxing": "Cl₂, Th₂Cl₄ at 2.7 Å", "on_the_relaxed_bare_face": "each element's outermost atom lies at a depth of 0.0 Å for Cl and 2.5 Å for Th", "hse06_gap_eV": 5.31, "r2scan_rvv10_gap_without_spin_orbit_coupling_eV": 4.2, "spin_orbit_coupling_included": true, "bare_ionisation_energy_eV": 9.06, "bare_electron_affinity_eV": 3.75}, "film": {"formula": "Bi2Se3", "space_group": "R-3m", "lattice_lengths_A": [4.148, 4.148, 29.205], "face": "(0001)", "cells_in_the_ending": 1, "outer_planes_before_relaxing": "Se, Bi at 1.6 Å", "on_the_relaxed_bare_face": "each element's outermost atom lies at a depth of 0.0 Å for Se and 1.5 Å for Bi", "note": "The lattice lengths are the unstrained crystal's, and the bare levels the strained film's.", "hse06_gap_eV": null, "r2scan_rvv10_gap_without_spin_orbit_coupling_eV": 0.57, "spin_orbit_coupling_included": true, "bare_ionisation_energy_eV": null, "bare_electron_affinity_eV": null}, "fit": "4 cells of Bi₂Se₃(0001) on 1 of ThCl₄(100), with [10-10] along [001], in 63.7 Å² and 110 atoms; the film is strained by +4.2% and +2.5% in the plane and −3.5% along its normal", "values": {"valence_offset_eV": null, "conduction_offset_eV": null, "work_of_separation_J_per_m2": 0.13, "shortest_distance_across_A": 3.66, "interface_dipole_eV": 0.12, "alignment": null}, "standard_errors": {}, "definitions": {"valence_offset_eV": "The film's valence edge less the substrate's.", "conduction_offset_eV": "The film's conduction edge less the substrate's.", "work_of_separation_J_per_m2": "The energy to part the interface into two relaxed slabs, with the film still strained.", "shortest_distance_across_A": "The shortest distance between an atom of the substrate and one of the film.", "interface_dipole_eV": "How far joining raises the film's levels against the substrate's, from where a common vacuum level puts them."}, "search": ["the learned potential PET-MAD, with D3's dispersion, relaxed 32 placings, and has a work of separation of 0.14 J/m² for this one", "ThCl₄ ends, before relaxing and in one cell of its face, in Cl₂, Th₂Cl₄ at 2.7 Å", "Bi₂Se₃ ends, before relaxing and in one cell of its face, in Se, Bi at 1.6 Å"], "other_endings": [], "bonding": "shortest distance across 3.66 Å (Se–Cl, the film's atom first); contacts within 1.17 times their covalent radii and 0.7 Å of both atoms' shortest: none", "structure": {"cell_A": [[7.486, 0.0, 0.0], [0.0, 8.504, 0.0], [0.0, 0.0, 64.0]], "symbols": "Cl Cl Th Th Cl Cl Cl Cl Cl Cl Cl Cl Th Th Cl Cl Cl Cl Cl Cl Cl Cl Th Th Cl Cl Cl Cl Cl Cl Cl Cl Th Th Cl Cl Cl Cl Cl Cl Cl Cl Th Th Cl Cl Cl Cl Cl Cl Se Bi Se Bi Se Se Bi Se Bi Se Se Bi Se Bi Se Se Bi Se Bi Se Se Bi Se Bi Se Se Bi Se Bi Se Se Bi Se Bi Se Se Bi Se Bi Se Se Bi Se Bi Se Se Bi Se Bi Se Se Bi Se Bi Se Se Bi Se Bi Se", "substrate_atoms": 50, "positions_from_the_learned_potential_A": [[0.13, 0.02, 7.01], [5.44, 4.25, 7.02], [5.81, 4.25, 9.55], [7.29, 0.0, 9.54], [4.98, 6.89, 9.48], [0.63, 5.87, 9.46], [4.98, 1.62, 9.49], [0.64, 2.64, 9.48], [3.26, 4.26, 10.95], [2.35, 8.5, 10.95], [6.23, 4.26, 12.24], [6.88, 0.01, 12.24], [1.87, 0.0, 13.69], [3.74, 4.25, 13.69], [1.3, 2.66, 13.69], [4.32, 1.59, 13.69], [1.3, 5.84, 13.69], [4.32, 6.92, 13.69], [6.91, 0.0, 15.28], [6.19, 4.25, 15.28], [2.44, 0.0, 16.35], [3.17, 4.25, 16.35], [5.61, 4.25, 17.94], [0.0, 0.0, 17.94], [5.04, 6.92, 17.94], [0.57, 5.84, 17.94], [5.04, 1.59, 17.94], [0.57, 2.66, 17.94], [3.17, 4.25, 19.53], [2.44, 0.0, 19.53], [6.19, 4.25, 20.6], [6.91, 0.0, 20.6], [1.87, 0.0, 22.19], [3.74, 4.25, 22.19], [1.3, 2.66, 22.19], [4.32, 1.59, 22.19], [1.3, 5.84, 22.19], [4.32, 6.92, 22.19], [6.87, 0.02, 23.65], [6.23, 4.26, 23.65], [2.36, 8.5, 24.95], [3.26, 4.25, 24.95], [5.79, 4.25, 26.32], [7.31, 8.5, 26.33], [4.99, 6.89, 26.42], [0.62, 5.85, 26.45], [4.99, 1.6, 26.44], [0.63, 2.64, 26.45], [5.24, 4.26, 28.82], [0.27, 0.0, 28.86], [0.2, 0.01, 56.99], [5.2, 0.01, 55.53], [6.47, 6.38, 53.64], [3.99, 6.38, 51.79], [5.25, 0.0, 50.3], [6.46, 6.38, 47.63], [3.97, 6.38, 46.14], [5.23, 0.0, 44.27], [6.49, 6.38, 42.39], [4.0, 6.38, 40.9], [5.21, 0.0, 38.24], [6.47, 6.38, 36.75], [3.99, 6.38, 34.91], [5.26, 8.5, 33.01], [6.51, 6.38, 31.55], [0.2, 4.26, 56.99], [5.2, 4.26, 55.53], [6.47, 2.13, 53.64], [3.99, 2.13, 51.79], [5.25, 4.25, 50.3], [6.46, 2.13, 47.63], [3.97, 2.13, 46.14], [5.23, 4.25, 44.27], [6.49, 2.13, 42.39], [4.0, 2.13, 40.9], [5.21, 4.25, 38.24], [6.47, 2.13, 36.75], [3.99, 2.12, 34.91], [5.26, 4.25, 33.0], [6.52, 2.12, 31.55], [3.95, 2.13, 56.99], [1.46, 2.13, 55.53], [2.73, 0.0, 53.64], [0.25, 0.0, 51.79], [1.5, 2.13, 50.3], [2.72, 0.0, 47.63], [0.23, 0.0, 46.14], [1.49, 2.13, 44.27], [2.74, 0.0, 42.39], [0.26, 0.0, 40.9], [1.47, 2.13, 38.24], [2.73, 0.0, 36.75], [0.26, 0.0, 34.91], [1.51, 2.13, 33.0], [2.8, 8.5, 31.54], [3.95, 6.39, 56.99], [1.46, 6.39, 55.53], [2.73, 4.26, 53.64], [0.25, 4.25, 51.79], [1.5, 6.38, 50.3], [2.72, 4.25, 47.63], [0.23, 4.25, 46.14], [1.49, 6.38, 44.27], [2.74, 4.25, 42.39], [0.26, 4.25, 40.9], [1.47, 6.38, 38.24], [2.73, 4.25, 36.75], [0.25, 4.25, 34.89], [1.51, 6.38, 33.0], [2.75, 4.25, 31.54]], "relaxed_positions_A": [[0.13, 0.02, 7.01], [5.44, 4.25, 7.02], [5.81, 4.25, 9.55], [7.29, 0.0, 9.54], [4.98, 6.89, 9.48], [0.63, 5.87, 9.46], [4.98, 1.62, 9.49], [0.64, 2.64, 9.48], [3.26, 4.26, 10.95], [2.35, 8.5, 10.95], [6.23, 4.26, 12.24], [6.88, 0.01, 12.24], [1.87, 0.0, 13.69], [3.74, 4.25, 13.69], [1.3, 2.66, 13.69], [4.32, 1.59, 13.69], [1.3, 5.84, 13.69], [4.32, 6.92, 13.69], [6.91, 0.0, 15.28], [6.19, 4.25, 15.28], [2.44, 0.0, 16.35], [3.17, 4.25, 16.35], [5.61, 4.25, 17.94], [0.0, 0.0, 17.94], [5.04, 6.92, 17.94], [0.57, 5.84, 17.94], [5.04, 1.59, 17.94], [0.57, 2.66, 17.94], [3.17, 4.25, 19.53], [2.44, 0.0, 19.53], [6.19, 4.25, 20.6], [6.91, 0.0, 20.6], [1.87, 0.0, 22.19], [3.74, 4.25, 22.19], [1.3, 2.66, 22.19], [4.32, 1.59, 22.19], [1.3, 5.84, 22.19], [4.32, 6.92, 22.19], [6.89, 0.0, 23.66], [6.22, 4.25, 23.65], [2.36, 8.5, 24.92], [3.26, 4.25, 24.92], [5.8, 4.25, 26.34], [7.31, 8.5, 26.35], [4.99, 6.89, 26.37], [0.63, 5.86, 26.42], [4.99, 1.6, 26.38], [0.63, 2.64, 26.42], [5.24, 4.25, 28.82], [0.26, -0.0, 28.85], [0.21, 0.01, 57.03], [5.21, 0.01, 55.57], [6.47, 6.38, 53.68], [4.0, 6.38, 51.83], [5.25, -0.0, 50.34], [6.46, 6.38, 47.67], [3.98, 6.38, 46.18], [5.23, -0.0, 44.31], [6.49, 6.38, 42.43], [4.0, 6.38, 40.94], [5.21, -0.0, 38.28], [6.47, 6.38, 36.79], [3.99, 6.38, 34.91], [5.26, 8.5, 33.04], [6.51, 6.38, 31.56], [0.21, 4.26, 57.03], [5.21, 4.26, 55.57], [6.47, 2.13, 53.68], [4.0, 2.12, 51.83], [5.25, 4.25, 50.34], [6.46, 2.13, 47.67], [3.98, 2.13, 46.18], [5.23, 4.25, 44.31], [6.49, 2.12, 42.43], [4.0, 2.12, 40.94], [5.21, 4.25, 38.28], [6.47, 2.13, 36.79], [3.99, 2.13, 34.91], [5.25, 4.25, 33.03], [6.51, 2.13, 31.56], [3.95, 2.13, 57.03], [1.46, 2.13, 55.57], [2.73, 0.0, 53.68], [0.25, -0.0, 51.83], [1.51, 2.12, 50.34], [2.72, -0.0, 47.67], [0.23, -0.0, 46.18], [1.49, 2.12, 44.31], [2.75, -0.0, 42.43], [0.26, -0.0, 40.94], [1.47, 2.13, 38.28], [2.73, -0.0, 36.79], [0.26, -0.0, 34.91], [1.51, 2.13, 33.03], [2.79, 8.5, 31.55], [3.95, 6.38, 57.03], [1.46, 6.38, 55.57], [2.73, 4.25, 53.68], [0.25, 4.25, 51.83], [1.51, 6.38, 50.34], [2.72, 4.25, 47.67], [0.23, 4.25, 46.18], [1.49, 6.38, 44.31], [2.75, 4.25, 42.43], [0.26, 4.25, 40.94], [1.47, 6.38, 38.28], [2.73, 4.25, 36.79], [0.25, 4.25, 34.9], [1.51, 6.38, 33.03], [2.74, 4.25, 31.55]], "largest_force_eV_per_A": 0.03}, "notes_on_the_results": {"warnings": ["Over the whole zone, and with spin–orbit coupling, HSE06 leaves Bi₂Se₃ next to no gap, so it has no band edges to line up.", "The comparison with measurements had no search of the whole zone, and took every spin–orbit shift from r²SCAN, so it doesn't test how the edges of ThCl₄ are found here."], "why_null": "Values of hse06_gap_eV, bare_ionisation_energy_eV, bare_electron_affinity_eV, valence_offset_eV, conduction_offset_eV and alignment that aren't known to be sound are left out."}, "run_times": ["structure search with the learned potential PET-MAD and D3 (110 atoms): 202 s on 16 vCPUs (AMD EPYC).", "r²SCAN+rVV10 potentials and edges of a bulk crystal in our DFT code, 2 runs (5 to 10 atoms): 5 to 10 s each on 16 vCPUs (AMD EPYC, Intel Xeon).", "HSE06 band edges of a bulk crystal in our DFT code, 2 runs (5 to 10 atoms): 9 to 11 s each on 16 vCPUs (AMD EPYC).", "r²SCAN+rVV10 relaxation of a slab in our DFT code, 3 runs (50 to 110 atoms): 43 to 258 s each on 16 vCPUs (AMD EPYC, Intel Xeon).", "r²SCAN+rVV10 single point of a slab in our DFT code, 3 runs (50 to 110 atoms): 42 to 207 s each on 16 vCPUs (AMD EPYC, Intel Xeon).", "HSE06 band edges of ThCl₄, at listed points and over the zone, in our DFT code (10 atoms): 15 s on 16 vCPUs (Intel Xeon).", "HSE06 band edges of ThCl₄ over the zone, without and with spin–orbit coupling, each started from r²SCAN, in our DFT code (10 atoms): 141 s on 16 vCPUs (Intel Xeon).", "HSE06 band edges of Bi₂Se₃, at listed points and over the zone, in our DFT code (5 atoms): 15 s on 16 vCPUs (AMD EPYC).", "HSE06 band edges of Bi₂Se₃ over the zone, without and with spin–orbit coupling, each started from r²SCAN, in our DFT code (5 atoms): 351 s on 16 vCPUs (Intel Xeon)."]}